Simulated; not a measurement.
{"formula": "Ta9Nb2", "space_group": "C2/m", "property": "plasma frequency and Fermi velocity", "method": {"name": "r²SCAN", "program": "The DFT code and BoltzTraP2 26.3.1", "known_error": "In our tests on 28 metals, its plasma frequencies missed the measured ones by 13% in the median and were mostly too high, most of all in the magnets Fe and FeSn, at 1.7 and 2.6 times the measured."}, "caution": "Some of these results are doubtful; see the notes after them.", "values": {"plasma_frequency_eV": null, "rms_fermi_velocity_1e5_m_per_s": null, "resistivity_times_mean_free_path_1e-16_ohm_m2": null}, "structure": {"cell": {"a": 15.508, "b": 4.674, "c": 5.477, "beta": 90.05}, "sites": [["Ta", "2a", 0, 0, 0], ["Ta", "4i", 0.0914, 0, 0.4562], ["Ta", "4i", 0.1825, 0, 0.911], ["Ta", "4i", 0.2745, 0, 0.3683], ["Ta", "4i", 0.4556, 0, 0.2695], ["Nb", "4i", 0.3636, 0, 0.8187]], "relaxed_in": "r²SCAN", "starting_structure": "a guess, made by putting other elements into another crystal's structure, and relaxing or resizing it with learned potentials"}, "ground_state": {"method": "r²SCAN", "program": "dft", "energy_above_hull_meV_per_atom": 9, "magnetic_order": "none"}, "notes_on_the_results": {"notes": ["The sums over the Fermi surface are at 300 K, without spin–orbit coupling. The plasma frequency is Drude's, unscreened. All electrons are taken to have one mean free path λ, which isn't calculated. Correlations that make electrons heavier are left out. The figures below failed a check, so they are only a guide, and aren't given as values.", "The plasma frequency is 7.34 eV at 13° from the normal to the bc plane, 6.84 at 13° from c and 6.83 along b, with a root mean square of 7.01. The root-mean-square velocity is 5.20 × 10⁵ m/s. On their own k-mesh, these sums have 1.25 states per eV and atom at the Fermi level.", "The resistivity times λ is 5.22 × 10⁻¹⁶ Ω m² at 7° from the normal to the bc plane, 5.80 along b and 5.85 at 7° from c, with a harmonic mean of 5.61.", "These figures aren't quite converged: between the two densest k-meshes that were used, the lowest, the middle and the highest plasma frequency differ by 0.30, 0.24 and 0.20 eV, and their root mean square by 4%.", "These figures fail our check of the slopes at some points, where the interpolated ones are about 9% too shallow."]}, "run_times": {"this_property": ["r²SCAN single point with band energies, 26 runs (11 atoms, 216 k-points): from 13 s (bands at 112 k-points) to 39 s (bands at 1,154 k-points) on 16 vCPUs, summing to 13 min.", "BoltzTraP2, band interpolation and Boltzmann transport, 4 runs (11 atoms): from 5 s (12 bands, 112 irreducible k-points) to 30 s (13 bands, 2,187 irreducible k-points) on 4 vCPUs (AMD EPYC), summing to 49 s.", "BoltzTraP2, band interpolation and Boltzmann transport, 2 runs (11 atoms, 13 bands): 94 s (5,926 irreducible k-points) and 6.7 min (12,702 irreducible k-points) on 32 vCPUs (Intel Xeon).", "Together these used 7.8 vCPU-hours."]}}